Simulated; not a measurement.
{"series": "Single impacts of O on bare monoclinic HfO₂(-111), along the normal, aimed at a point 0.1 Å from the highest Hf atom", "what_changes": "the impact's energy", "about": "These values are gathered from the members' own records, and the series may have further members that aren't given here. A pair of members is compared in the methods that have both. The methods disagree on it if two put it in opposite orders, each by more than any stated margin, and it's otherwise too close to tell if one is within that margin. Signs are counted likewise. A percentage is null where the mean size is within the margin. Agreement between methods doesn't show that they're right.", "quantities": [{"quantity": "the share of its energy that the projectile takes away, in %", "methods_and_checks": ["Each value is from one trajectory of a neutral atom into a slab at rest, by Born–Oppenheimer dynamics in VASP in the functional that is named. It hasn't been checked against measurements. The periodic cells are small, which can change what leaves and the damage. Such cells were tested against much larger ones with Ar, on a learned potential. Where either cell lost an atom off its top, both lost as many in about 70%. The counts of broken bonds differed by 28% of their mean. Bonds are judged by distance."], "members": [{"member": "5 eV", "note": "In r²SCAN: The O is reflected, and keeps 1.84 eV (36.7% of its energy). Nothing else leaves within 179 fs. No bond is left broken or new. Its own record lists a doubt.", "r²SCAN": 36.7, "PBEsol": 32.7, "RPBE": 31.0}, {"member": "25 eV", "note": "In r²SCAN: The O is reflected, and keeps 15.91 eV (63.7% of its energy). Nothing else leaves within 139 fs. No bond is left broken or new. Its own record lists a doubt.", "r²SCAN": 63.7}]}, {"quantity": "the projectile's greatest depth beneath the host's highest atom, in Å", "methods_and_checks": ["Each value is from one trajectory of a neutral atom into a slab at rest, by Born–Oppenheimer dynamics in VASP in the functional that is named. It hasn't been checked against measurements."], "members": [{"member": "5 eV", "note": "Its own record lists a doubt.", "r²SCAN": -0.61, "PBEsol": -0.59, "RPBE": -0.6}, {"member": "25 eV", "note": "Its own record lists a doubt.", "r²SCAN": -0.29}]}, {"quantity": "the greatest kinetic energy of any of the slab's atoms, in eV", "methods_and_checks": ["Each value is from one trajectory of a neutral atom into a slab at rest, by Born–Oppenheimer dynamics in VASP in the functional that is named. It hasn't been checked against measurements."], "members": [{"member": "5 eV", "note": "Its own record lists a doubt.", "r²SCAN": 1.58, "PBEsol": 1.73, "RPBE": 1.49}, {"member": "25 eV", "note": "Its own record lists a doubt.", "r²SCAN": 7.2}]}, {"quantity": "the potential energy at the step with the greatest force on the projectile, in eV", "methods_and_checks": ["Single points in VASP on structures from one r²SCAN trajectory for each member, counted from the slab at rest and the projectile far away. All the methods share those structures, and what an impact leaves is partly chance, so their agreement doesn't make a jump between members a trend. No such energy has been checked against a measurement."], "members": [{"member": "5 eV", "note": "Its own record lists a doubt.", "r²SCAN": 3.96, "r²SCAN+rVV10": 3.87, "PBEsol": 3.09, "RPBE": 4.19}, {"member": "25 eV", "note": "Its own record lists a doubt.", "r²SCAN": 22.47, "r²SCAN+rVV10": 22.38, "PBEsol": 21.32, "RPBE": 22.91}], "agreement": {"margin": 0.2, "all methods": {"on_each_member's_sign": {"agree": 2, "disagree": 0}, "on_each_pair's_order": {"agree": 1, "disagree": 0}}, "r²SCAN+rVV10 against r²SCAN": {"on_each_member's_sign": {"agree": 2, "disagree": 0}, "on_each_pair's_order": {"agree": 1, "disagree": 0}, "mean_difference": -0.09, "mean_absolute_difference_as_percent_of_the_mean_size": 0.7, "mean_absolute_difference_in_changes_between_members_as_percent_of_their_mean_size": 0.0}, "PBEsol against r²SCAN": {"on_each_member's_sign": {"agree": 2, "disagree": 0}, "on_each_pair's_order": {"agree": 1, "disagree": 0}, "mean_difference": -1.01, "mean_absolute_difference_as_percent_of_the_mean_size": 7.6, "mean_absolute_difference_in_changes_between_members_as_percent_of_their_mean_size": 1.5}, "RPBE against r²SCAN": {"on_each_member's_sign": {"agree": 2, "disagree": 0}, "on_each_pair's_order": {"agree": 1, "disagree": 0}, "mean_difference": 0.335, "mean_absolute_difference_as_percent_of_the_mean_size": 2.5, "mean_absolute_difference_in_changes_between_members_as_percent_of_their_mean_size": 1.1}}}]}